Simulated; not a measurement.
{"formula": "Mn4Pt15Ga", "space_group": "P4/mmm", "property": "plasma frequency and Fermi velocity", "method": {"name": "r²SCAN", "program": "The DFT code and BoltzTraP2 26.3.1", "known_error": "In our tests on 28 metals, its plasma frequencies missed the measured ones by 13% in the median and were mostly too high, most of all in the magnets Fe and FeSn, at 1.7 and 2.6 times the measured."}, "notes": ["BoltzTraP2 interpolated the bands from 3125 irreducible k-points. The sums over the Fermi surface are at 300 K, without spin–orbit coupling. The plasma frequency is Drude's, unscreened. All electrons are taken to have one mean free path λ, which isn't calculated. Correlations that make electrons heavier are left out.", "These are the figures of the magnetic order that is given, and can change much with that order.", "The remaining notes are on the crystal's structure and ground state.", "r²SCAN can give a metal moments that are too large, or that the real one lacks, and can choose the wrong order."], "values": {"plasma_frequency_eV": 4.69, "rms_fermi_velocity_1e5_m_per_s": 4.11, "resistivity_times_mean_free_path_1e-16_ohm_m2": 10.2, "lowest_plasma_frequency_eV": 4.24, "highest_plasma_frequency_eV": 4.9, "resistivity_times_mean_free_path_along_best_axis_1e-16_ohm_m2": 9.39, "resistivity_times_mean_free_path_along_worst_axis_1e-16_ohm_m2": 12.4, "spin_polarisation_of_current_percent": 20}, "structure": {"cell": {"a": 3.912, "c": 19.519}, "sites": [["Mn", "2g", 0, 0, 0.1998], ["Mn", "2g", 0, 0, 0.4], ["Pt", "1c", 0.5, 0.5, 0], ["Pt", "2e", 0, 0.5, 0.5], ["Pt", "2h", 0.5, 0.5, 0.1996], ["Pt", "2h", 0.5, 0.5, 0.4001], ["Pt", "4i", 0, 0.5, 0.0997], ["Pt", "4i", 0, 0.5, 0.2999], ["Ga", "1a", 0, 0, 0]], "relaxed_in": "r²SCAN", "starting_structure": "a guess, made by putting other elements into another crystal's structure, and relaxing or resizing it with learned potentials"}, "ground_state": {"method": "r²SCAN", "program": "dft", "energy_above_hull_meV_per_atom": 6, "magnetic_order": "ferromagnetic"}, "notes_on_the_results": {"notes": ["The plasma frequency is 4.90 eV in the ab plane and 4.24 along c, with a root mean square of 4.69.", "The resistivity times λ is 9.39 × 10⁻¹⁶ Ω m² in the ab plane and 12.4 along c, with a harmonic mean of 10.2.", "The mean plasma frequency is 3.63 eV for the majority spin and 2.97 eV for the minority spin, which add in squares. In these sums the two spins have 0.46 and 0.29 states per eV and atom, with root-mean-square velocities of 4.07 and 4.17 × 10⁵ m/s. With one relaxation time, the current's spin polarisation is 20%, in favour of the majority spin."]}, "run_times": {"this_property": ["r²SCAN single point with band energies, 37 runs (20 atoms, 784 k-points, spin-polarised): from 53 s (bands at 165 k-points) to 5.0 min (bands at 160 k-points) on 16 vCPUs, summing to 92 min.", "BoltzTraP2, band interpolation and Boltzmann transport, 6 runs (20 atoms, 29 bands): from 5 s (44 irreducible k-points) to 1.8 min (3,125 irreducible k-points) on 4 vCPUs (AMD EPYC), summing to 2.6 min.", "Together these used 25 vCPU-hours."]}}